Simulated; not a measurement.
{"material": "R-3m CdCN₂(01-12) on R-3m B₆O(01-12)", "family": "junctions of semiconductors and insulators", "design": {"substrate": "B6O", "film": "CdCN2", "fit": 1}, "method": "One abrupt interface between two stoichiometric slabs in vacuum, at 0 K, with the film strained to the substrate. Indices are on the axes of each space group's standard setting. Each crystal was relaxed beforehand in r²SCAN+rVV10 in VASP. The learned potential PET-MAD ranked its faces and endings, and with D3 chose the arrangement, and but for magnetic metals and some other magnets set the film's thinning and inner displacements and each slab's far face, which DFT holds as they are. r²SCAN+rVV10 in our DFT code (PAW, 480 eV, dipole correction) relaxed up to 6 Å on each side of the interface, and the same atoms of each slab alone, for up to three pairs of endings. The values are those of the pair with the highest work of separation less the cost of its two cuts, which is the potential's less what the bare slabs gain in DFT. Band edges are those of the unstrained bulk crystals in HSE06, plus any spin–orbit shift from r²SCAN in VASP, lined up by the atoms' potentials in each slab's middle, and followed to the interface along any field there.", "check_against_measurements": {"summary": "The valence offsets were compared with published measurements on 103 pairs, whatever face was measured, and the conduction offsets on 40, many of them derived from measured gaps. They were 0.91 and 0.93 eV off (root mean square). Half of the valence offsets were within 0.38 eV, but 19 missed by over 1 eV, and the worst by 3.9 eV. Sorted afterwards, those with a face that is said to be made neutral by a partly filled plane, or with a warning of a field, did no better than predicting no change, and those with a gap of over 6 eV were about 1.2 eV off. The work and the dipole are unchecked. About a fifth of the library was added after this comparison: most of its magnets, ordered alloys and semimetals, every crystal of over 24 atoms, and those with Pr, Nd or a noble gas.", "properties": {"valence offset": {"bar": "missed, with a mean error in a change of 0.92 eV, against a bar of 0.35 and 1.76 for predicting no change", "least_change_taken_as_resolved": "0.95 eV"}, "conduction offset": {"bar": "missed, with a mean error in a change of 0.70 eV, against a bar of 0.35 and 1.42 for predicting no change", "least_change_taken_as_resolved": "0.95 eV"}}}, "known_limit": "Our DFT code often warns that a k-mesh, which is shifted off Γ, lacks the crystal's symmetry. For 107 bulk crystals with that warning, the HSE06 gaps were within 0.1 eV of VASP's. Its effect on the slabs is untested.", "warnings": ["Nothing tests how far the two crystals would react in time, or whether this interface could be grown. Other faces, endings or oxygen contents can give very different values."], "substrate": {"formula": "B6O", "space_group": "R-3m", "lattice_lengths_A": [5.373, 5.373, 12.259], "face": "(01-12)", "cells_in_the_ending": 1, "outer_planes_before_relaxing": "B₃, O at 0.6 Å, B₂ at 1.0 Å, B₂ at 1.5 Å", "on_the_relaxed_bare_face": "each element's outermost atom lies at a depth of 0.0 Å for B and 0.5 Å for O", "hse06_gap_eV": 2.8, "r2scan_rvv10_gap_without_spin_orbit_coupling_eV": 2.11, "spin_orbit_coupling_included": false, "bare_ionisation_energy_eV": 6.37, "bare_electron_affinity_eV": 3.56}, "film": {"formula": "CdCN2", "space_group": "R-3m", "lattice_lengths_A": [3.533, 3.533, 14.586], "face": "(01-12)", "cells_in_the_ending": 1, "outer_planes_before_relaxing": "N, CdC at 0.5 Å, N at 1.0 Å, N at 2.8 Å", "on_the_relaxed_bare_face": "each element's outermost atom lies at a depth of 0.0 Å for N, 0.4 Å for C and 0.5 Å for Cd", "note": "The lattice lengths are the unstrained crystal's, and the bare levels the strained film's.", "hse06_gap_eV": 3.6, "r2scan_rvv10_gap_without_spin_orbit_coupling_eV": 2.73, "spin_orbit_coupling_included": true, "bare_ionisation_energy_eV": 5.77, "bare_electron_affinity_eV": 2.17}, "fit": "3 cells of CdCN₂(01-12) on 2 of B₆O(01-12), with [01-1-1] along [01-1-1], in 55.1 Å² and 224 atoms; the film is strained by +1.4% and −2.7% in the plane and +1.8% along its normal", "values": {"valence_offset_eV": -1.68, "conduction_offset_eV": -0.89, "work_of_separation_J_per_m2": 2.12, "shortest_distance_across_A": 1.47, "interface_dipole_eV": -2.28, "alignment": "staggered (type II), with the lower conduction edge in CdCN₂ and the higher valence edge in B₆O"}, "standard_errors": {}, "definitions": {"valence_offset_eV": "The film's valence edge less the substrate's.", "conduction_offset_eV": "The film's conduction edge less the substrate's.", "work_of_separation_J_per_m2": "The energy to part the interface into two relaxed slabs, with the film still strained.", "shortest_distance_across_A": "The shortest distance between an atom of the substrate and one of the film.", "interface_dipole_eV": "How far joining raises the film's levels against the substrate's, from where a common vacuum level puts them."}, "search": ["the learned potential PET-MAD, with D3's dispersion, relaxed 32 placings, and has a work of separation of 2.62 J/m² for this one", "B₆O ends, before relaxing and in one cell of its face, in B₃, O at 0.6 Å, B₂ at 1.0 Å, B₂ at 1.5 Å", "CdCN₂ ends, before relaxing and in one cell of its face, in N, CdC at 0.5 Å, N at 1.0 Å, N at 2.8 Å"], "other_endings": [], "bonding": "shortest distance across 1.47 Å (N–B, the film's atom first); contacts within 1.17 times their covalent radii and 0.7 Å of both atoms' shortest: N–B 7.3 per nm² at 1.47–1.59 Å, Cd–B 3.6 per nm² at 2.17–2.29 Å, Cd–O 1.8 per nm² at 2.45 Å", "structure": {"cell_A": [[5.13, 0.0, 0.0], [0.0, 10.745, 0.0], [0.0, 0.0, 50.4]], "symbols": "B B B O B B B B B B O B B B B B B O B B B B B B O B B B B B B O B B B B B B O B B B B B B O B B B B B B O B B B B B B O B B B B B B O B B B B B B O B B B B B B O B B B B B B O B B B B B B O B B B B B B O B B B B B B O B B B B B B O B B B B B B O B B B B B B O B B B B B B O B B B N Cd C N N Cd C N N Cd C N N Cd C N N Cd C N N Cd C N N Cd C N N Cd C N N Cd C N N Cd C N N Cd C N N Cd C N N Cd C N N Cd C N N Cd C N N Cd C N N Cd C N N Cd C N N Cd C N N Cd C N N Cd C N", "substrate_atoms": 140, "positions_from_the_learned_potential_A": [[0.87, 2.69, 6.64], [2.25, 1.88, 6.9], [2.25, 3.5, 6.91], [0.12, 0.0, 7.21], [0.74, 1.2, 7.57], [0.74, 4.17, 7.57], [3.31, 2.69, 8.0], [4.96, 2.69, 8.03], [2.32, 4.12, 8.51], [2.32, 1.25, 8.5], [2.94, 0.0, 8.96], [0.78, 3.56, 9.27], [0.78, 1.81, 9.27], [2.29, 2.69, 9.52], [3.66, 0.0, 10.25], [0.05, 4.48, 10.48], [0.05, 0.9, 10.48], [3.0, 2.69, 10.83], [3.64, 3.96, 11.27], [3.64, 1.41, 11.27], [0.98, 0.0, 11.71], [2.67, 0.0, 11.74], [0.01, 1.41, 12.18], [0.01, 3.96, 12.18], [0.63, 2.69, 12.63], [3.6, 0.89, 12.97], [3.6, 4.48, 12.97], [5.11, 0.0, 13.22], [1.34, 2.69, 13.94], [2.86, 1.8, 14.19], [2.86, 3.58, 14.19], [0.69, 0.0, 14.53], [1.32, 1.27, 14.98], [1.32, 4.1, 14.98], [3.79, 2.69, 15.42], [0.35, 2.69, 15.45], [2.82, 4.1, 15.89], [2.82, 1.27, 15.89], [3.44, 0.0, 16.34], [1.28, 3.58, 16.68], [1.28, 1.8, 16.68], [2.8, 2.69, 16.93], [4.15, 0.0, 17.65], [0.54, 4.48, 17.89], [0.54, 0.89, 17.89], [3.51, 2.69, 18.24], [4.13, 3.96, 18.68], [4.13, 1.41, 18.68], [1.47, 0.0, 19.12], [3.16, 0.0, 19.16], [0.5, 1.41, 19.59], [0.5, 3.96, 19.59], [1.13, 2.69, 20.04], [4.1, 0.9, 20.37], [4.09, 4.49, 20.37], [0.48, 10.74, 20.62], [1.85, 2.68, 21.34], [3.38, 1.82, 21.56], [3.36, 3.59, 21.59], [1.21, 0.0, 21.9], [1.86, 1.25, 22.36], [1.81, 4.09, 22.38], [4.32, 2.7, 22.79], [0.87, 2.63, 22.85], [3.33, 4.16, 23.27], [3.42, 1.22, 23.23], [3.98, 10.74, 23.64], [1.83, 3.45, 24.03], [1.93, 1.74, 24.03], [3.38, 2.7, 24.25], [0.87, 8.06, 6.64], [2.25, 7.25, 6.9], [2.25, 8.87, 6.91], [0.12, 5.37, 7.21], [0.74, 6.57, 7.57], [0.74, 9.55, 7.57], [3.31, 8.06, 8.0], [4.96, 8.06, 8.03], [2.32, 9.5, 8.51], [2.32, 6.62, 8.5], [2.94, 5.37, 8.96], [0.78, 8.94, 9.27], [0.78, 7.18, 9.27], [2.29, 8.06, 9.52], [3.66, 5.37, 10.25], [0.05, 9.85, 10.48], [0.05, 6.27, 10.48], [3.0, 8.06, 10.83], [3.64, 9.33, 11.27], [3.64, 6.78, 11.27], [0.98, 5.37, 11.71], [2.67, 5.37, 11.74], [0.01, 6.78, 12.18], [0.01, 9.33, 12.18], [0.63, 8.06, 12.63], [3.6, 6.26, 12.97], [3.6, 9.86, 12.97], [5.11, 5.37, 13.22], [1.34, 8.06, 13.94], [2.86, 7.17, 14.19], [2.86, 8.95, 14.19], [0.69, 5.37, 14.53], [1.32, 6.65, 14.98], [1.32, 9.47, 14.98], [3.79, 8.06, 15.42], [0.35, 8.06, 15.45], [2.82, 9.47, 15.89], [2.82, 6.65, 15.89], [3.44, 5.37, 16.34], [1.28, 8.95, 16.68], [1.28, 7.17, 16.68], [2.8, 8.06, 16.93], [4.15, 5.37, 17.65], [0.54, 9.86, 17.89], [0.54, 6.26, 17.89], [3.51, 8.06, 18.24], [4.13, 9.33, 18.68], [4.13, 6.78, 18.68], [1.47, 5.37, 19.12], [3.16, 5.37, 19.16], [0.5, 6.78, 19.59], [0.5, 9.33, 19.59], [1.13, 8.06, 20.03], [4.08, 6.26, 20.38], [4.08, 9.85, 20.38], [0.46, 5.37, 20.63], [1.82, 8.06, 21.36], [3.33, 7.16, 21.61], [3.33, 8.94, 21.59], [1.15, 5.36, 21.96], [1.78, 6.65, 22.39], [1.8, 9.49, 22.36], [4.25, 8.06, 22.84], [0.8, 8.08, 22.84], [3.34, 9.52, 23.28], [3.31, 6.64, 23.34], [3.81, 5.38, 23.85], [1.76, 8.98, 24.04], [1.78, 7.24, 24.05], [3.29, 8.1, 24.29], [0.84, 6.58, 43.76], [4.64, 4.79, 43.28], [1.99, 6.58, 43.36], [3.16, 6.58, 42.95], [4.86, 8.37, 40.95], [3.42, 6.58, 40.54], [0.86, 4.79, 40.47], [1.99, 4.79, 39.99], [3.83, 6.62, 38.21], [2.37, 4.76, 37.66], [4.93, 6.55, 37.66], [0.89, 6.47, 37.12], [2.68, 8.41, 35.34], [1.21, 6.55, 34.79], [3.78, 4.76, 34.79], [4.87, 4.68, 34.24], [1.53, 6.62, 32.46], [0.06, 4.76, 31.92], [2.62, 6.55, 31.92], [3.72, 6.47, 31.37], [0.47, 8.36, 29.54], [4.15, 6.49, 29.16], [1.54, 4.65, 29.0], [2.65, 4.67, 28.46], [4.67, 6.3, 26.92], [2.9, 5.09, 26.23], [0.39, 6.5, 26.08], [1.33, 6.59, 25.31], [0.84, 10.16, 43.76], [4.64, 8.37, 43.28], [1.99, 10.16, 43.36], [3.16, 10.16, 42.95], [4.86, 1.21, 40.95], [3.42, 10.16, 40.54], [0.86, 8.37, 40.47], [1.99, 8.37, 39.99], [3.83, 10.2, 38.21], [2.37, 8.34, 37.66], [4.93, 10.13, 37.66], [0.89, 10.05, 37.12], [2.68, 1.25, 35.34], [1.21, 10.13, 34.79], [3.78, 8.34, 34.79], [4.87, 8.26, 34.24], [1.53, 10.2, 32.46], [0.06, 8.34, 31.92], [2.62, 10.13, 31.92], [3.72, 10.05, 31.37], [0.42, 1.24, 29.49], [4.12, 10.17, 29.07], [1.58, 8.33, 29.05], [2.72, 8.3, 28.58], [4.52, 10.36, 26.7], [3.26, 8.32, 26.46], [0.25, 9.97, 25.92], [1.23, 9.63, 25.28], [0.84, 3.0, 43.76], [4.64, 1.21, 43.28], [1.99, 3.0, 43.36], [3.16, 3.0, 42.95], [4.86, 4.79, 40.95], [3.42, 3.0, 40.54], [0.86, 1.21, 40.47], [1.99, 1.2, 39.99], [3.83, 3.04, 38.21], [2.37, 1.18, 37.66], [4.93, 2.97, 37.66], [0.89, 2.89, 37.12], [2.68, 4.83, 35.34], [1.21, 2.97, 34.79], [3.78, 1.17, 34.79], [4.87, 1.1, 34.24], [1.53, 3.04, 32.46], [0.06, 1.18, 31.92], [2.62, 2.97, 31.92], [3.72, 2.89, 31.37], [0.45, 4.64, 29.54], [3.99, 2.92, 29.12], [1.5, 1.21, 28.93], [2.6, 1.17, 28.36], [4.06, 2.98, 25.65], [2.58, 0.82, 26.05], [0.07, 3.43, 25.55], [1.17, 3.9, 25.35]], "relaxed_positions_A": [[0.87, 2.69, 6.64], [2.25, 1.88, 6.9], [2.25, 3.5, 6.91], [0.12, 0.0, 7.21], [0.74, 1.2, 7.57], [0.74, 4.17, 7.57], [3.31, 2.69, 8.0], [4.96, 2.69, 8.03], [2.32, 4.12, 8.51], [2.32, 1.25, 8.5], [2.94, 0.0, 8.96], [0.78, 3.56, 9.27], [0.78, 1.81, 9.27], [2.29, 2.69, 9.52], [3.66, 0.0, 10.25], [0.05, 4.48, 10.48], [0.05, 0.9, 10.48], [3.0, 2.69, 10.83], [3.64, 3.96, 11.27], [3.64, 1.41, 11.27], [0.98, 0.0, 11.71], [2.67, 0.0, 11.74], [0.01, 1.41, 12.18], [0.01, 3.96, 12.18], [0.63, 2.69, 12.63], [3.6, 0.89, 12.97], [3.6, 4.48, 12.97], [5.11, 0.0, 13.22], [1.34, 2.69, 13.94], [2.86, 1.8, 14.19], [2.86, 3.58, 14.19], [0.69, 0.0, 14.53], [1.32, 1.27, 14.98], [1.32, 4.1, 14.98], [3.79, 2.69, 15.42], [0.35, 2.69, 15.45], [2.82, 4.1, 15.89], [2.82, 1.27, 15.89], [3.44, 0.0, 16.34], [1.28, 3.58, 16.68], [1.28, 1.8, 16.68], [2.8, 2.69, 16.93], [4.15, 0.0, 17.65], [0.54, 4.48, 17.89], [0.54, 0.89, 17.89], [3.51, 2.69, 18.24], [4.13, 3.96, 18.68], [4.13, 1.41, 18.68], [1.47, 0.0, 19.12], [3.16, 0.0, 19.16], [0.5, 1.41, 19.59], [0.5, 3.96, 19.59], [1.13, 2.69, 20.06], [4.1, 0.89, 20.37], [4.09, 4.49, 20.38], [0.48, 10.75, 20.63], [1.85, 2.68, 21.36], [3.39, 1.81, 21.59], [3.36, 3.6, 21.6], [1.21, 0.01, 21.91], [1.87, 1.25, 22.39], [1.81, 4.09, 22.4], [4.33, 2.7, 22.81], [0.88, 2.63, 22.88], [3.33, 4.16, 23.3], [3.43, 1.22, 23.25], [3.98, 10.74, 23.68], [1.84, 3.45, 24.06], [1.95, 1.74, 24.08], [3.39, 2.71, 24.28], [0.87, 8.06, 6.64], [2.25, 7.25, 6.9], [2.25, 8.87, 6.91], [0.12, 5.37, 7.21], [0.74, 6.57, 7.57], [0.74, 9.55, 7.57], [3.31, 8.06, 8.0], [4.96, 8.06, 8.03], [2.32, 9.5, 8.51], [2.32, 6.62, 8.5], [2.94, 5.37, 8.96], [0.78, 8.94, 9.27], [0.78, 7.18, 9.27], [2.29, 8.06, 9.52], [3.66, 5.37, 10.25], [0.05, 9.85, 10.48], [0.05, 6.27, 10.48], [3.0, 8.06, 10.83], [3.64, 9.33, 11.27], [3.64, 6.78, 11.27], [0.98, 5.37, 11.71], [2.67, 5.37, 11.74], [0.01, 6.78, 12.18], [0.01, 9.33, 12.18], [0.63, 8.06, 12.63], [3.6, 6.26, 12.97], [3.6, 9.86, 12.97], [5.11, 5.37, 13.22], [1.34, 8.06, 13.94], [2.86, 7.17, 14.19], [2.86, 8.95, 14.19], [0.69, 5.37, 14.53], [1.32, 6.65, 14.98], [1.32, 9.47, 14.98], [3.79, 8.06, 15.42], [0.35, 8.06, 15.45], [2.82, 9.47, 15.89], [2.82, 6.65, 15.89], [3.44, 5.37, 16.34], [1.28, 8.95, 16.68], [1.28, 7.17, 16.68], [2.8, 8.06, 16.93], [4.15, 5.37, 17.65], [0.54, 9.86, 17.89], [0.54, 6.26, 17.89], [3.51, 8.06, 18.24], [4.13, 9.33, 18.68], [4.13, 6.78, 18.68], [1.47, 5.37, 19.12], [3.16, 5.37, 19.16], [0.5, 6.78, 19.59], [0.5, 9.33, 19.59], [1.13, 8.06, 20.04], [4.09, 6.27, 20.39], [4.09, 9.85, 20.39], [0.47, 5.37, 20.63], [1.82, 8.06, 21.35], [3.34, 7.15, 21.62], [3.34, 8.94, 21.6], [1.16, 5.36, 21.96], [1.79, 6.64, 22.39], [1.8, 9.49, 22.37], [4.25, 8.06, 22.85], [0.8, 8.08, 22.83], [3.34, 9.53, 23.3], [3.3, 6.63, 23.34], [3.81, 5.38, 23.87], [1.74, 8.97, 24.05], [1.76, 7.24, 24.04], [3.27, 8.09, 24.32], [0.85, 6.6, 43.78], [4.65, 4.81, 43.3], [2.0, 6.6, 43.38], [3.17, 6.6, 42.97], [4.88, 8.39, 40.97], [3.43, 6.6, 40.56], [0.87, 4.81, 40.49], [2.0, 4.81, 40.01], [3.84, 6.64, 38.23], [2.38, 4.78, 37.68], [4.94, 6.57, 37.68], [0.91, 6.49, 37.14], [2.69, 8.43, 35.36], [1.23, 6.57, 34.81], [3.79, 4.78, 34.81], [4.88, 4.7, 34.27], [1.54, 6.64, 32.48], [0.08, 4.78, 31.94], [2.64, 6.57, 31.94], [3.73, 6.49, 31.39], [0.52, 8.36, 29.64], [4.21, 6.51, 29.16], [1.58, 4.66, 29.06], [2.67, 4.71, 28.5], [4.79, 6.18, 27.03], [2.97, 5.16, 26.16], [0.43, 6.46, 26.13], [1.24, 6.58, 25.25], [0.85, 10.18, 43.78], [4.65, 8.39, 43.3], [2.0, 10.18, 43.38], [3.17, 10.19, 42.97], [4.88, 1.23, 40.97], [3.43, 10.18, 40.56], [0.87, 8.39, 40.49], [2.0, 8.39, 40.01], [3.84, 10.22, 38.23], [2.38, 8.36, 37.68], [4.94, 10.15, 37.68], [0.91, 10.08, 37.14], [2.69, 1.27, 35.36], [1.23, 10.15, 34.81], [3.79, 8.36, 34.81], [4.88, 8.28, 34.27], [1.54, 10.22, 32.48], [0.08, 8.36, 31.94], [2.64, 10.15, 31.94], [3.73, 10.08, 31.39], [0.45, 1.27, 29.61], [4.2, 10.19, 29.05], [1.64, 8.34, 29.13], [2.76, 8.32, 28.63], [4.55, 10.42, 26.81], [3.33, 8.32, 26.48], [0.24, 9.98, 25.98], [1.1, 9.58, 25.24], [0.85, 3.02, 43.78], [4.65, 1.23, 43.3], [2.0, 3.02, 43.38], [3.17, 3.02, 42.97], [4.88, 4.81, 40.97], [3.43, 3.02, 40.56], [0.87, 1.23, 40.49], [2.0, 1.23, 40.01], [3.84, 3.06, 38.23], [2.38, 1.2, 37.68], [4.94, 2.99, 37.68], [0.91, 2.91, 37.14], [2.69, 4.85, 35.36], [1.23, 2.99, 34.81], [3.79, 1.2, 34.81], [4.88, 1.12, 34.27], [1.54, 3.06, 32.48], [0.08, 1.2, 31.94], [2.64, 2.99, 31.94], [3.73, 2.91, 31.39], [0.49, 4.62, 29.63], [4.05, 2.95, 29.08], [1.55, 1.24, 29.06], [2.64, 1.2, 28.49], [4.1, 2.99, 25.68], [2.58, 0.83, 26.08], [0.1, 3.45, 25.57], [1.21, 3.93, 25.39]], "largest_force_eV_per_A": 0.059}, "run_times": ["structure search with the learned potential PET-MAD and D3 (224 atoms): 538 s on 16 vCPUs (Intel Xeon).", "r²SCAN+rVV10 potentials and edges of a bulk crystal in our DFT code, 2 runs (4 to 14 atoms): 4 s each on 16 vCPUs (AMD EPYC).", "HSE06 band edges of a bulk crystal in our DFT code, 2 runs (4 to 14 atoms): 6 to 8 s each on 16 vCPUs (AMD EPYC, Intel Xeon).", "r²SCAN+rVV10 relaxation of a slab in our DFT code, 3 runs (84 to 224 atoms): 76 to 1,202 s each on 16 vCPUs (AMD EPYC).", "r²SCAN+rVV10 single point of a slab in our DFT code, 3 runs (84 to 224 atoms): 25 to 153 s each on 16 vCPUs (AMD EPYC, Intel Xeon)."]}